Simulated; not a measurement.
{"film": "amorphous In–Ga–Sn oxide (In:Ga:Sn = 4:1:1)", "defect": "an oxygen vacancy", "series": "Oxygen vacancies in amorphous In–Ga–Sn oxide (In:Ga:Sn = 4:1:1), from site to site", "method": "Plane-wave PAW DFT in our DFT code, at the one k-point (¼, ¼, ¼) and at the film's own fixed lattice. r²SCAN found the structures, with the middle of a smooth cutoff at 330 eV in the searches and then at 540 eV. HSE06, DD-PBE0 and HISS are single points at those structures, at 510 eV. DD-PBE0 has 1/ε∞ = 0.254 of exact exchange, by the film's calculated ε∞, and HISS is a double range-separated hybrid. An even number of electrons was relaxed without spin, and then tested for a lower magnetic state in r²SCAN, but in the hybrids only at saddles with a narrow gap. \"HSE06, relaxed\" is no single point, but has each structure converged again in HSE06. At each charge DFT relaxed starting structures about the site, and for a full shell that stayed there a learned potential proposed more. The lowest form at the site was taken, which needn't be the lowest in the cell. Where hops were searched, it then settled, step by step, into any lower minimum that it reaches with its electrons kept, either over less than 0.2 eV or, if that minimum is no hop away, by a way no higher than its lowest hop. Values are for the settled form unless they say otherwise. A vacancy lies at that O site of the perfect film which is left over when all O are matched to those by the least movement, so it can move while trapped electrons stay on some of the same metals. An ionised one often settles at another site, and its main level then includes that move. Annealing, which wasn't done, would let an ionised one find lower sites and the glass close up further about it, and so raise its levels. Where no other start held two electrons, some moved metals or an O by 1 to 3 Å to make room for them, and how fast such a form arises is unknown. A hop moves an O or H by over 1.5 Å to another site, or changes what an H is bonded to. It keeps any trapped electrons at every minimum and saddle on its way, and in r²SCAN has a barrier back of at least 0.15 eV. Its barrier is r²SCAN's highest saddle over the start, with no zero-point energy or correction for images. Where it has several, those within 0.1 eV of that one were tested too, and some lower ones, as where its prefactor is large. Its rate adds the waiting time over any of them that lengthens the wait by a quarter or more in some method. An untested one may still be the slowest. A rate is along that one way, and counts no time in any minimum but the start. A hop's end may fall further. A single hop may be undone, so these aren't the activation energies of diffusion. Climbing-image nudged elastic bands (NEBs) ran towards the likeliest neighbouring minima. A saddle was sought at each hump, and any that converged was relaxed down both sides, until saddles, or NEBs with no hump, joined the two ends, or a few rounds had run. The lowest hops found are given, with each sort of end in turn. Rates are from harmonic transition-state theory with quantum modes and no thermal expansion, times Skodje and Truhlar's tunnelling factor for a parabolic barrier. A prefactor is one saddle's rate divided by exp(−barrier/kT), so it includes the zero-point energy, which the barrier leaves out. Every method's rate has r²SCAN's prefactor, in which any other mode within 15 cm⁻¹ of zero counts as 15. The modes are the whole cell's, at the lower cutoff. Structures and charges are r²SCAN's. A metal counts as bonded to O and to H within 2.65 and 2.45 Å for In, 2.35 and 2.2 Å for Ga and 2.6 and 2.35 Å for Sn. A bond to O is broken or made if it passes that by 0.15 Å on both sides. Coordinates are in Å from the O, the vacant site, the H or the middle of two H.", "film's_making": "The film is modelled by 6 cubic and periodic cells of 155 atoms, with no surface and no hydrogen of their own. They're fully oxidised (In at +3, Ga at +3, Sn at +4), so no cation dopes them, and they have no carriers. A learned potential cooled each from a melt, at 30 K/ps from 1,900 to 700 K, at no pressure. Its cations began mixed at random, and cells so small can't show whether they would separate. r²SCAN relaxed the cells to zero pressure, though a cube keeps a shear stress, mostly of 1 to 2 GPa, and aged them: it put a vacancy (neutral, and +2) or a proton at each O, or a hydride beside each metal atom, relaxed, undid that and relaxed again, and kept forms that were over 0.04 eV lower with no O–O or metal–metal bond. A wider search can still find lower ones. A sputtered or ALD film isn't made so, and its structure may differ.", "known_errors": "A random sample of defects was repeated, across some tens of amorphous oxides of In or Sn with various other cations. At the same structures, 55 r²SCAN barriers differed in VASP by 0.04 eV (root mean square; 5% of their mean). Against the RPA at the same structures, 227 barriers differed by 14% of their mean in r²SCAN, 8% in HSE06, 7% in DD-PBE0 and 18% in HISS (root mean squares). On average r²SCAN's were 7% lower, and HISS's 7% higher. The following tests are of the same methods in amorphous In–Ga–Zn oxides, and not in this film. At 34 sites r²SCAN's search was repeated with twice the effort and another seed. Of their 50 lowest barriers, 37 stayed within 0.05 eV. The rest moved by a median of 24%, and three several-fold, mostly as the defect began in another form. At the full cutoff and with opposite finite differences, 12 hops' r²SCAN prefactors moved by 0.08 of a decade (root mean square; 20%), but the harmonic approximation itself wasn't tested. Converged again in cells eight times as large, in r²SCAN at the lower cutoff, 61 barriers moved by 0.10 eV (root mean square; 12% of their mean), and most where the defect rearranges the film widely. Nine more had saddles whose filled level lay over r²SCAN's conduction edge or within 0.3 eV of it, and at least four of those ionised. Even with their electrons kept at the defect, the nine fell by 25% on average (17% in HSE06 at those structures), and two by over 75%. ", "lab_check": "Nothing that this method gives for defects in this film has been checked against measurements. Against six measured amorphous oxides with Sn or Mg, HSE06's gaps were on average 31% too narrow, and HISS's and DD-PBE0's 12 and 15% off (root mean squares). What follows is of the same method in oxides of In, Ga and Zn alone. We found no measured barrier or rate that is known to be this defect's, so these values are unchecked. Models of films' anneals and transistors' drift that were built on like calculations have missed their tests against measurements.", "cell": {"atoms": "In40 Ga10 Sn10 O95", "side_Å": 12.58, "film's_density_g/cm³": 6.61}, "site": "cell 1, site 82 (InGaSn), an O that was chosen at random, apart from its cell's others", "charges": [{"charge": "+2", "start": {"vacant_O_site_in_the_perfect_film": {"its_metals_(and_how_many_O_each_has)": "Ga at 1.91 Å (4 O), Sn at 2.03 Å (6 O), In at 2.19 Å (6 O)", "Bader_charge_e": -1.29, "electron's_potential_energy_over_the_mean_at_O_eV": -0.02}}, "search": "13 relaxations at neighbouring places, 28 NEBs and 29 saddles", "hops": [{"hop": "the vacancy moves", "saddles_on_the_way": 2, "film's_change": {"furthest_move": "O by 1.75 Å", "move_over_0.5_Å": "3 O, 1 Ga and 1 In", "bonds_broken": "2 In–O and 1 Ga–O", "bonds_made": "2 In–O, 1 Ga–O and 1 Sn–O"}, "saddle": {"its_unstable_mode_moves_most": "O", "moving_O's_metals": "Ga at 1.76 Å (4 O), In at 2.13 Å (5 O)", "atoms_within_3.5_Å_of_the_moving_O_xyz": "O 0.00 0.00 0.00; Ga -0.87 -0.41 -1.48; In 1.99 -0.24 0.70; O 1.06 -0.99 2.35; O -1.03 1.25 -2.28; O -0.13 2.82 -0.12; Sn 0.88 2.16 -1.70; In -2.76 -0.28 1.02; O 2.55 1.54 -0.66; O -0.16 -1.86 -2.44; O 2.22 -2.16 -0.19; O -1.98 -2.14 1.11; O -2.60 -1.21 -1.57; In -0.30 -2.50 2.28", "imaginary_wavenumber_cm⁻¹": 127}, "end": {"metals_about_the_emptied_site": "In2Ga"}, "end_over_the_start_eV": {"r²SCAN": -0.2, "HSE06": -0.22, "DD-PBE0": -0.21, "HISS": -0.24, "HSE06, relaxed": -0.19}, "barrier_eV": {"r²SCAN": 0.6, "HSE06": 0.6, "DD-PBE0": 0.6, "HISS": 0.61, "HSE06, relaxed": 0.61}, "barrier's_range_across_methods": {"eV": 0.02, "percent_of_their_mean": 3}, "zero-point_change_eV": -0.01, "rates": {"100 °C": {"prefactor_THz": 6.9, "log10_of_the_rate_per_second": {"r²SCAN": 4.7, "HSE06": 4.8, "DD-PBE0": 4.7, "HISS": 4.6, "HSE06, relaxed": 4.6}, "range_in_decades": 0.2}, "250 °C": {"prefactor_THz": 7.0, "log10_of_the_rate_per_second": {"r²SCAN": 7.0, "HSE06": 7.1, "DD-PBE0": 7.1, "HISS": 6.9, "HSE06, relaxed": 7.0}, "range_in_decades": 0.2}, "400 °C": {"prefactor_THz": 7.0, "log10_of_the_rate_per_second": {"r²SCAN": 8.3, "HSE06": 8.4, "DD-PBE0": 8.3, "HISS": 8.3, "HSE06, relaxed": 8.3}, "range_in_decades": 0.1}}}, {"hop": "the vacancy moves", "saddles_on_the_way": 4, "film's_change": {"furthest_move": "O by 2.56 Å", "move_over_0.5_Å": "11 O and 4 In", "bonds_broken": "9 In–O and 1 Sn–O", "bonds_made": "11 In–O, 1 Ga–O and 1 Sn–O"}, "saddle": {"its_unstable_mode_moves_most": "O", "moving_O's_metals": "In at 2.06 Å (5 O), In at 2.19 Å (5 O), In at 2.50 Å (7 O)", "atoms_within_3.5_Å_of_the_moving_O_xyz": "O 0.00 0.00 0.00; In 0.74 1.09 1.59; In 1.94 -0.43 -0.93; Ga -2.25 0.66 -0.32; In -0.69 -2.35 -0.53; O -1.84 -0.50 -1.72; O 0.64 -1.69 -1.99; O -2.22 0.86 1.50; O 2.70 0.50 0.80; O -0.88 -2.41 1.56; O 0.98 2.95 0.15; O -0.14 0.16 3.14; Ga -0.43 -0.58 -3.16; O -2.34 2.31 -1.17", "imaginary_wavenumber_cm⁻¹": 86}, "end": {"metals_about_the_emptied_site": "In4"}, "end_over_the_start_eV": {"r²SCAN": -0.66, "HSE06": -0.65, "DD-PBE0": -0.63, "HISS": -0.53, "HSE06, relaxed": -0.65}, "barrier_eV": {"r²SCAN": 0.63, "HSE06": 0.63, "DD-PBE0": 0.64, "HISS": 0.72, "HSE06, relaxed": 0.62}, "barrier's_range_across_methods": {"eV": 0.09, "percent_of_their_mean": 15}, "zero-point_change_eV": -0.02, "rates": {"100 °C": {"prefactor_THz": 22.0, "log10_of_the_rate_per_second": {"r²SCAN": 4.8, "HSE06": 4.9, "DD-PBE0": 4.8, "HISS": 3.7, "HSE06, relaxed": 5.0}, "range_in_decades": 1.3}, "250 °C": {"prefactor_THz": 22.0, "log10_of_the_rate_per_second": {"r²SCAN": 7.2, "HSE06": 7.3, "DD-PBE0": 7.2, "HISS": 6.5, "HSE06, relaxed": 7.4}, "range_in_decades": 0.9}, "400 °C": {"prefactor_THz": 22.0, "log10_of_the_rate_per_second": {"r²SCAN": 8.6, "HSE06": 8.6, "DD-PBE0": 8.6, "HISS": 8.0, "HSE06, relaxed": 8.7}, "range_in_decades": 0.7}}}, {"hop": "the vacancy moves", "saddles_on_the_way": 3, "film's_change": {"furthest_move": "O by 3.28 Å", "move_over_0.5_Å": "3 O, 1 Ga, 1 In and 1 Sn", "bonds_broken": "4 In–O and 1 Ga–O", "bonds_made": "4 In–O and 2 Ga–O"}, "saddle": {"its_unstable_mode_moves_most": "O", "moving_O's_metals": "Sn at 1.94 Å (5 O), In at 2.16 Å (5 O)", "atoms_within_3.5_Å_of_the_moving_O_xyz": "O 0.00 0.00 0.00; Sn -0.32 1.03 1.61; In 0.86 -0.40 -1.95; O -1.07 -1.57 -1.82; O -2.40 0.26 1.06; O 2.10 1.18 -1.56; In -2.56 -0.19 -1.27; O 0.38 2.81 0.84; Ga -0.20 -2.89 -0.69; O 1.27 0.47 2.80; O -1.55 -2.74 0.82; O 2.97 -1.28 0.44; O 1.48 -2.43 -1.63; Ga -2.38 -1.40 1.86; In -1.00 3.22 -0.75", "imaginary_wavenumber_cm⁻¹": 96}, "end": {"metals_about_the_emptied_site": "In3Sn"}, "end_over_the_start_eV": {"r²SCAN": -0.37, "HSE06": -0.57, "DD-PBE0": -0.57, "HISS": -0.74, "HSE06, relaxed": -0.59}, "barrier_eV": {"r²SCAN": 0.8, "HSE06": 0.78, "DD-PBE0": 0.79, "HISS": 0.86, "HSE06, relaxed": 0.79}, "barrier's_range_across_methods": {"eV": 0.08, "percent_of_their_mean": 9}, "zero-point_change_eV": -0.02, "rates": {"100 °C": {"prefactor_THz": 24.0, "log10_of_the_rate_per_second": {"r²SCAN": 2.6, "HSE06": 2.9, "DD-PBE0": 2.7, "HISS": 1.8, "HSE06, relaxed": 2.8}, "range_in_decades": 1.0}, "250 °C": {"prefactor_THz": 23.0, "log10_of_the_rate_per_second": {"r²SCAN": 5.7, "HSE06": 5.9, "DD-PBE0": 5.8, "HISS": 5.1, "HSE06, relaxed": 5.8}, "range_in_decades": 0.7}, "400 °C": {"prefactor_THz": 22.0, "log10_of_the_rate_per_second": {"r²SCAN": 7.4, "HSE06": 7.5, "DD-PBE0": 7.4, "HISS": 6.9, "HSE06, relaxed": 7.5}, "range_in_decades": 0.6}}}]}, {"charge": "0", "start": {"vacant_O_site_in_the_perfect_film": {"its_metals_(and_how_many_O_each_has)": "Ga at 1.91 Å (4 O), Sn at 2.03 Å (6 O), In at 2.19 Å (6 O)", "Bader_charge_e": -1.29, "electron's_potential_energy_over_the_mean_at_O_eV": -0.02}, "trapped_electrons": {"of_the_highest_filled_level": "Sn with 4 O has 29% (and gains 0.95 e)"}}, "search": "14 relaxations at neighbouring places, 8 NEBs and 7 saddles", "ionising": "It can give electrons to the conduction band. In r²SCAN the lowest such way found has its top 0.08 eV over the start. That is only an upper bound, and has no rate, since the band lies well over its true edge at this k-point.", "hops": "None with a converged saddle and its electrons trapped all the way was found within about 3.5 eV, which doesn't show that there is none.", "notes": ["The search went on past any minimum in which its electrons stayed on the same two metals, or in the same lone pair of a Sn, Sb or Ge, and counted that as its own site."]}], "note_on_the_runs": "A run of rough relaxations has up to four, with the time of all and the steps of the longest.", "run_times": ["rough r²SCAN relaxations of a search, in our DFT code, 8 runs (154 atoms): 199 to 1,052 s each on 4 vCPUs (AMD EPYC, Intel Xeon).", "rough r²SCAN bands, with their saddles and descents, in our DFT code, 36 runs (154 atoms): 259 to 3,116 s each on 4 vCPUs (AMD EPYC, Intel Xeon).", "r²SCAN saddle search and single point, in our DFT code, 4 runs (154 atoms): 248 to 829 s each on 8 vCPUs (AMD EPYC, Intel Xeon).", "single points in HSE06, DD-PBE0, HISS, with the search for lower states, in our DFT code, 6 runs (154 atoms): 37 to 54 s each on one H100.", "HSE06 saddle search and single point, in our DFT code, 3 runs (154 atoms): 27 to 34 s each on one H100.", "r²SCAN relaxation and single point, in our DFT code, 3 runs (154 atoms): 188 to 307 s each on 8 vCPUs (AMD EPYC, Intel Xeon).", "HSE06 relaxation and single point, in our DFT code, 3 runs (154 atoms): 22 to 38 s each on one H100.", "the whole cell's rough r²SCAN force constants, by finite differences, in our DFT code, 4 runs (154 atoms): 152 to 182 s each on one H100."]}